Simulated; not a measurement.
{"material": "I4₁md NbP(101) on P6₃mc InN(10-10)", "family": "metals on semiconductors and insulators", "design": {"substrate": "InN", "film": "NbP", "fit": 1}, "method": "One abrupt interface between two stoichiometric slabs in vacuum, at 0 K, with the film strained to the substrate. Indices are on the axes of each space group's standard setting. Each crystal was relaxed beforehand in r²SCAN+rVV10 in VASP. The learned potential PET-MAD ranked its faces and endings, and with D3 chose the arrangement, and but for magnetic metals and some other magnets set the film's thinning and inner displacements and each slab's far face, which DFT holds as they are. r²SCAN+rVV10 in our DFT code (PAW, 480 eV, dipole correction) relaxed up to 6 Å on each side of the interface, and the same atoms of each slab alone, for up to three pairs of endings. The values are those of the pair with the highest work of separation less the cost of its two cuts, which is the potential's less what the bare slabs gain in DFT. Band edges are those of the unstrained bulk crystals in HSE06, plus any spin–orbit shift from r²SCAN in VASP, lined up by the atoms' potentials in each slab's middle, and followed to the interface along any field there.", "check_against_measurements": {"summary": "The barriers were compared with published measurements on 249 pairs, whatever face was measured and with a pair's two barriers related by its measured gap, and were 0.45 eV off for electrons and 0.53 for holes (root mean square), with the largest misses on wide gaps. Their differences between two substrates under one metal beat predicting none, though for electrons only narrowly without the gaps of over 5 eV, but those between two metals on one substrate didn't: they were 0.44 eV off against 0.38, though 70% of those measured at 0.2 eV or more had the right sign. The works were compared with those of 62 pairs, mostly from liquid drops on ceramics or glass and then raised by 28% (the median by which the solid metals' calculated surface energies exceed their liquids' measured surface tensions), and were 0.76 J/m² too high on average, most of all on nitrides, SiC and diamond, and their differences were worse than predicting none (1.04 against 0.54 J/m²). The dipole is unchecked. Where two metals' barriers were calculated to differ by 0.65 eV or more, the measured difference was typically a third of that, so a ranking of metals is the calculation's, and may not hold in real contacts. The 25 electron barriers that were calculated at 0.6 eV or less, with 1.5 eV or more for holes, were 0.5 eV too low on average. About a fifth of the library was added after this comparison: most of its magnets, ordered alloys and semimetals, every crystal of over 24 atoms, and those with Pr, Nd or a noble gas. Eleven electron barriers with those metals, seven of them Cr's, were then 0.77 eV off, or 0.43 without Cr on BN, which was 2.2 eV too low. Three more were stopped unfinished.", "properties": {"electron barrier": {"bar": "missed, with an error in a change of substrate of 0.63 eV, against a bar of 0.40 and 1.31 for predicting no change", "least_change_taken_as_resolved": "0.65 eV"}, "hole barrier": {"bar": "missed, with an error in a change of substrate of 0.80 eV, against a bar of 0.40 and 1.71 for predicting no change", "least_change_taken_as_resolved": "0.8 eV"}}, "failed": {"a barrier's change between two metals on one substrate": "an error of 0.44 eV, against a bar of 0.40 and 0.38 for predicting no change", "work of separation": "an error in a change of 1.04 J/m², against a bar of 0.45 and 0.54 for predicting no change"}}, "known_limit": "Against measurements of liquid metals on crystals with a gap, this method's works of separation did worse than predicting no change. They are those of ideal, clean faces, and can be many times the measured ones, above all on diamond, SiC and nitrides.", "warnings": ["Nothing tests how far the two crystals would react in time, or whether this interface could be grown. Other faces, endings or oxygen contents can give very different values."], "caution": "Some of these results are doubtful; see the notes after them.", "substrate": {"formula": "InN", "space_group": "P6_3mc", "lattice_lengths_A": [3.54, 3.54, 5.723], "face": "(10-10)", "cells_in_the_ending": 1, "outer_planes_before_relaxing": "InN, InN at 1.0 Å", "on_the_relaxed_bare_face": "each element's outermost atom lies at a depth of 0.0 Å for N and 0.3 Å for In", "hse06_gap_eV": 0.68, "r2scan_rvv10_gap_without_spin_orbit_coupling_eV": 0.04, "spin_orbit_coupling_included": true, "bare_ionisation_energy_eV": 5.89, "bare_electron_affinity_eV": 5.21}, "film": {"formula": "NbP", "space_group": "I4_1md", "lattice_lengths_A": [3.334, 3.334, 11.399], "face": "(101)", "cells_in_the_ending": 1, "outer_planes_before_relaxing": "P, Nb at 0.5 Å, Nb at 1.3 Å, P at 2.4 Å", "on_the_relaxed_bare_face": "each element's outermost atom lies at a depth of 0.0 Å for P and 0.5 Å for Nb", "note": "The lattice lengths are the unstrained crystal's, and the bare levels the strained film's.", "bare_work_function_eV": 4.52}, "fit": "4 cells of NbP(101) on 4 of InN(10-10), with [010] along [1-21-3], in 81.0 Å² and 192 atoms; the film is strained by +4.2% and −1.8% in the plane and −0.8% along its normal", "values": {"electron_barrier_eV": -0.88, "hole_barrier_eV": 1.57, "work_of_separation_J_per_m2": 2.18, "shortest_distance_across_A": 1.76, "interface_dipole_eV": 0.2}, "standard_errors": {"electron_barrier_eV": 0.88, "hole_barrier_eV": 0.88, "interface_dipole_eV": 0.88}, "definitions": {"electron_barrier_eV": "The substrate's conduction edge less the Fermi level.", "hole_barrier_eV": "The Fermi level less the substrate's valence edge.", "work_of_separation_J_per_m2": "The energy to part the interface into two relaxed slabs, with the film still strained.", "shortest_distance_across_A": "The shortest distance between an atom of the substrate and one of the film.", "interface_dipole_eV": "How far joining raises the film's levels against the substrate's, from where a common vacuum level puts them.", "standard_errors": "Rough allowances for tied endings, a field in a slab, charge in r²SCAN's bands or a semimetal's gap on the k-mesh. They aren't statistical, and leave out the method's own error."}, "search": ["the learned potential PET-MAD, with D3's dispersion, relaxed 32 placings of 2 pairs of endings, and has a work of separation of 2.27 J/m² for this one", "InN ends, before relaxing and in one cell of its face, in InN, InN at 1.0 Å", "NbP ends, before relaxing and in one cell of its face, in P, Nb at 0.5 Å, Nb at 1.3 Å, P at 2.4 Å"], "other_endings": ["in the same DFT with NbP ending in P, P at 0.8 Å, Nb at 1.3 Å, Nb at 2.1 Å, which ranks 0.41 J/m² behind: electron barrier −0.83 eV, hole barrier 1.51 eV, dipole +1.08 eV and work of separation 1.95 J/m², with a bare work function of 5.46 eV for NbP and P–N nearest across (its joined cell's furthest atom, of N, moved 0.49 Å; less sure, for charge in r²SCAN's own bands and a negative barrier)"], "bonding": "shortest distance across 1.76 Å (P–N, the film's atom first); contacts within 1.17 times their covalent radii and 0.7 Å of both atoms' shortest: P–N 2.5 per nm² at 1.76–1.77 Å, Nb–N 2.5 per nm² at 2.07–2.09 Å, P–In 2.5 per nm² at 2.57–2.71 Å, Nb–In 6.2 per nm² at 2.87–3.35 Å", "structure": {"cell_A": [[3.54, 5.723, 0.0], [-10.621, 5.723, 0.0], [0.0, 0.0, 50.4]], "symbols": "In N In N In N In N In N In N In N In N In N In N In N In N In N In N In N In N In N In N In N In N In N In N In N In N In N In N In N In N In N In N In N In N In N In N In N In N In N In N In N In N In N In N In N In N In N In N In N In N In N In N In N In N In N In N In N In N In N In N In N In N In N In N In N In N P Nb Nb P P Nb Nb P P Nb Nb P P Nb Nb P P Nb Nb P P Nb Nb P P Nb Nb P P Nb Nb P P Nb Nb P P Nb Nb P P Nb Nb P P Nb Nb P P Nb Nb P P Nb Nb P P Nb Nb P P Nb Nb P", "substrate_atoms": 128, "positions_from_the_learned_potential_A": [[-5.31, 5.55, 7.43], [-5.31, 9.26, 7.14], [-7.08, 8.6, 8.07], [-7.08, 6.45, 8.15], [-3.54, 5.71, 10.25], [-3.54, 9.28, 10.19], [-5.31, 8.61, 11.2], [-5.31, 6.44, 11.21], [-5.31, 5.73, 13.26], [-5.31, 9.29, 13.26], [-7.08, 8.6, 14.28], [-7.08, 6.43, 14.28], [-3.54, 5.73, 16.33], [-3.54, 9.29, 16.33], [-5.31, 8.6, 17.35], [-5.31, 6.43, 17.35], [-5.31, 5.73, 19.39], [-5.31, 9.29, 19.39], [-7.08, 8.6, 20.41], [-7.08, 6.43, 20.41], [-3.54, 5.73, 22.46], [-3.54, 9.29, 22.46], [-5.31, 8.6, 23.48], [-5.31, 6.43, 23.48], [-5.3, 5.73, 25.52], [-5.33, 9.31, 25.5], [-7.07, 8.55, 26.47], [-7.06, 6.4, 26.62], [-3.42, 5.82, 28.54], [-3.63, 9.39, 28.51], [-5.36, 8.9, 29.81], [-5.11, 6.61, 29.67], [-1.77, 5.55, 7.43], [-5.31, 3.54, 7.14], [-3.54, 8.6, 8.07], [-3.54, 6.45, 8.15], [-0.0, 5.71, 10.25], [-3.54, 3.56, 10.19], [-5.31, 2.89, 11.2], [-1.77, 6.44, 11.21], [-1.77, 5.73, 13.26], [-5.31, 3.57, 13.26], [-3.54, 8.6, 14.28], [-3.54, 6.43, 14.28], [-0.0, 5.73, 16.33], [-3.54, 3.57, 16.33], [-5.31, 2.87, 17.35], [-1.77, 6.43, 17.35], [-1.77, 5.73, 19.39], [-5.31, 3.57, 19.39], [-3.54, 8.6, 20.41], [-3.54, 6.43, 20.41], [-0.0, 5.73, 22.46], [-3.54, 3.57, 22.46], [-5.31, 2.87, 23.48], [-1.77, 6.43, 23.48], [-1.75, 5.76, 25.51], [-5.29, 3.57, 25.54], [-3.57, 8.65, 26.5], [-3.52, 6.48, 26.53], [-0.04, 5.64, 28.64], [-3.43, 3.66, 28.54], [-5.31, 3.07, 29.31], [-1.69, 6.61, 29.72], [-8.85, 5.55, 7.43], [1.77, 3.54, 7.14], [-0.0, 2.88, 8.07], [-0.0, 0.72, 8.15], [-7.08, 5.71, 10.25], [-7.08, 9.28, 10.19], [1.77, 2.89, 11.2], [-8.85, 6.44, 11.21], [-8.85, 5.73, 13.26], [1.77, 3.57, 13.26], [0.0, 2.87, 14.28], [0.0, 0.7, 14.28], [-7.08, 5.73, 16.33], [-7.08, 9.29, 16.33], [1.77, 2.87, 17.35], [-8.85, 6.43, 17.35], [-8.85, 5.73, 19.39], [1.77, 3.57, 19.39], [0.0, 2.87, 20.41], [0.0, 0.7, 20.41], [-7.08, 5.73, 22.46], [-7.08, 9.29, 22.46], [1.77, 2.87, 23.48], [-8.85, 6.43, 23.48], [-8.83, 5.75, 25.52], [1.75, 3.55, 25.54], [-0.05, 2.86, 26.51], [-0.01, 0.69, 26.53], [-7.01, 5.82, 28.71], [-7.12, 9.17, 28.53], [1.65, 2.76, 29.42], [-8.93, 6.19, 29.74], [1.77, 5.55, 7.43], [-1.77, 3.54, 7.14], [-3.54, 2.88, 8.07], [-0.0, 6.45, 8.15], [-7.08, 11.44, 10.25], [-0.0, 3.56, 10.19], [-1.77, 2.89, 11.2], [1.77, 6.44, 11.21], [1.77, 5.73, 13.26], [-1.77, 3.57, 13.26], [-3.54, 2.87, 14.28], [0.0, 6.43, 14.28], [-0.0, 0.01, 16.33], [-0.0, 3.57, 16.33], [-1.77, 2.87, 17.35], [1.77, 6.43, 17.35], [1.77, 5.73, 19.39], [-1.77, 3.57, 19.39], [-3.54, 2.87, 20.41], [0.0, 6.43, 20.41], [-0.0, 0.01, 22.46], [-0.0, 3.57, 22.46], [-1.77, 2.87, 23.48], [1.77, 6.43, 23.48], [1.75, 5.71, 25.5], [-1.78, 3.59, 25.51], [-3.51, 2.86, 26.52], [0.01, 6.41, 26.62], [-7.11, 11.33, 28.49], [-0.17, 3.48, 28.58], [-1.84, 2.85, 29.89], [1.78, 6.18, 29.68], [-0.14, 2.52, 43.26], [-2.66, 6.01, 42.05], [0.27, 4.32, 41.42], [-2.25, 3.84, 40.95], [0.55, 2.23, 40.04], [-1.76, 5.49, 39.04], [1.05, 3.89, 38.21], [-1.44, 3.37, 37.72], [-9.23, 7.49, 36.91], [-0.94, 5.05, 35.85], [1.93, 3.46, 35.04], [-0.59, 2.95, 34.58], [-2.23, 5.54, 33.71], [-0.06, 4.66, 32.78], [-3.52, 4.3, 32.03], [0.38, 2.49, 31.79], [-4.57, 6.81, 43.26], [-7.09, 10.3, 42.05], [-4.15, 8.61, 41.42], [-6.68, 8.13, 40.95], [-3.87, 6.52, 40.04], [-6.19, 9.78, 39.04], [-3.37, 8.19, 38.21], [-5.86, 7.67, 37.72], [-3.03, 6.06, 36.91], [-5.37, 9.31, 35.85], [-2.57, 7.68, 35.07], [-5.05, 7.18, 34.54], [-6.57, 9.99, 33.74], [-4.6, 8.81, 32.7], [-7.83, 8.84, 32.04], [-4.45, 6.59, 31.3], [1.63, 5.38, 43.26], [-4.43, 3.15, 42.05], [-1.5, 1.46, 41.42], [-0.48, 6.7, 40.95], [2.32, 5.09, 40.04], [-3.53, 2.62, 39.04], [-0.72, 1.03, 38.21], [0.33, 6.23, 37.72], [-7.46, 10.35, 36.91], [-2.72, 2.17, 35.86], [0.13, 0.6, 35.07], [1.2, 5.81, 34.56], [-4.04, 2.62, 33.72], [-1.84, 1.81, 32.74], [-1.89, 7.01, 31.72], [2.04, 5.49, 31.27], [-6.34, 3.95, 43.26], [-8.86, 7.44, 42.05], [-5.92, 5.75, 41.42], [-8.45, 5.27, 40.95], [-5.64, 3.66, 40.04], [-7.96, 6.92, 39.04], [-5.14, 5.32, 38.21], [-7.63, 4.8, 37.72], [-4.8, 3.2, 36.91], [-7.14, 6.44, 35.85], [-4.32, 4.82, 35.03], [-6.82, 4.29, 34.57], [-8.4, 7.04, 33.71], [-6.37, 5.95, 32.78], [-9.51, 5.85, 31.73], [-5.95, 3.76, 31.69]], "relaxed_positions_A": [[-5.31, 5.55, 7.43], [-5.31, 9.26, 7.14], [-7.08, 8.6, 8.07], [-7.08, 6.45, 8.15], [-3.54, 5.71, 10.25], [-3.54, 9.28, 10.19], [-5.31, 8.61, 11.2], [-5.31, 6.44, 11.21], [-5.31, 5.73, 13.26], [-5.31, 9.29, 13.26], [-7.08, 8.6, 14.28], [-7.08, 6.43, 14.28], [-3.54, 5.73, 16.33], [-3.54, 9.29, 16.33], [-5.31, 8.6, 17.35], [-5.31, 6.43, 17.35], [-5.31, 5.73, 19.39], [-5.31, 9.29, 19.39], [-7.08, 8.6, 20.41], [-7.08, 6.43, 20.41], [-3.54, 5.73, 22.46], [-3.54, 9.29, 22.46], [-5.31, 8.6, 23.48], [-5.31, 6.43, 23.48], [-5.29, 5.73, 25.53], [-5.33, 9.32, 25.49], [-7.07, 8.55, 26.48], [-7.05, 6.4, 26.63], [-3.41, 5.83, 28.55], [-3.63, 9.4, 28.52], [-5.37, 8.9, 29.81], [-5.08, 6.62, 29.69], [-1.77, 5.55, 7.43], [-5.31, 3.54, 7.14], [-3.54, 8.6, 8.07], [-3.54, 6.45, 8.15], [-0.0, 5.71, 10.25], [-3.54, 3.56, 10.19], [-5.31, 2.89, 11.2], [-1.77, 6.44, 11.21], [-1.77, 5.73, 13.26], [-5.31, 3.57, 13.26], [-3.54, 8.6, 14.28], [-3.54, 6.43, 14.28], [0.0, 5.73, 16.33], [-3.54, 3.57, 16.33], [-5.31, 2.87, 17.35], [-1.77, 6.43, 17.35], [-1.77, 5.73, 19.39], [-5.31, 3.57, 19.39], [-3.54, 8.6, 20.41], [-3.54, 6.43, 20.41], [0.0, 5.73, 22.46], [-3.54, 3.57, 22.46], [-5.31, 2.87, 23.48], [-1.77, 6.43, 23.48], [-1.75, 5.76, 25.52], [-5.29, 3.57, 25.54], [-3.58, 8.65, 26.51], [-3.52, 6.48, 26.52], [-0.05, 5.64, 28.66], [-3.42, 3.66, 28.55], [-5.31, 3.06, 29.31], [-1.7, 6.6, 29.73], [-8.85, 5.55, 7.43], [1.77, 3.54, 7.14], [0.0, 2.88, 8.07], [-0.0, 0.72, 8.15], [-7.08, 5.71, 10.25], [-7.08, 9.28, 10.19], [1.77, 2.89, 11.2], [-8.85, 6.44, 11.21], [-8.85, 5.73, 13.26], [1.77, 3.57, 13.26], [0.0, 2.87, 14.28], [0.0, 0.7, 14.28], [-7.08, 5.73, 16.33], [-7.08, 9.29, 16.33], [1.77, 2.87, 17.35], [-8.85, 6.43, 17.35], [-8.85, 5.73, 19.39], [1.77, 3.57, 19.39], [0.0, 2.87, 20.41], [0.0, 0.7, 20.41], [-7.08, 5.73, 22.46], [-7.08, 9.29, 22.46], [1.77, 2.87, 23.48], [-8.85, 6.43, 23.48], [-8.83, 5.75, 25.53], [1.74, 3.55, 25.54], [-0.05, 2.86, 26.52], [-0.01, 0.69, 26.53], [-7.0, 5.83, 28.74], [-7.13, 9.17, 28.52], [1.65, 2.76, 29.41], [-8.94, 6.19, 29.73], [1.77, 5.55, 7.43], [-1.77, 3.54, 7.14], [-3.54, 2.88, 8.07], [-0.0, 6.45, 8.15], [-7.08, 11.44, 10.25], [-0.0, 3.56, 10.19], [-1.77, 2.89, 11.2], [1.77, 6.44, 11.21], [1.77, 5.73, 13.26], [-1.77, 3.57, 13.26], [-3.54, 2.87, 14.28], [0.0, 6.43, 14.28], [0.0, 0.01, 16.33], [0.0, 3.57, 16.33], [-1.77, 2.87, 17.35], [1.77, 6.43, 17.35], [1.77, 5.73, 19.39], [-1.77, 3.57, 19.39], [-3.54, 2.87, 20.41], [0.0, 6.43, 20.41], [0.0, 0.01, 22.46], [0.0, 3.57, 22.46], [-1.77, 2.87, 23.48], [1.77, 6.43, 23.48], [1.75, 5.71, 25.51], [-1.78, 3.59, 25.5], [-3.5, 2.87, 26.53], [0.01, 6.41, 26.63], [-7.12, 11.33, 28.5], [-0.18, 3.48, 28.57], [-1.85, 2.81, 29.87], [1.77, 6.19, 29.69], [-0.14, 2.52, 43.29], [-2.66, 6.01, 42.08], [0.28, 4.32, 41.45], [-2.24, 3.83, 40.98], [0.56, 2.23, 40.07], [-1.76, 5.48, 39.06], [1.06, 3.89, 38.24], [-1.43, 3.37, 37.75], [-9.22, 7.49, 36.94], [-0.94, 5.05, 35.88], [1.91, 3.45, 35.08], [-0.6, 2.93, 34.62], [-2.25, 5.54, 33.71], [-0.06, 4.63, 32.8], [-3.57, 4.28, 32.0], [0.39, 2.48, 31.79], [-4.56, 6.81, 43.29], [-7.08, 10.3, 42.08], [-4.15, 8.61, 41.45], [-6.67, 8.13, 40.98], [-3.87, 6.52, 40.07], [-6.18, 9.78, 39.06], [-3.37, 8.18, 38.24], [-5.86, 7.66, 37.75], [-3.03, 6.06, 36.94], [-5.37, 9.31, 35.88], [-2.56, 7.67, 35.07], [-5.05, 7.17, 34.58], [-6.59, 10.0, 33.74], [-4.61, 8.8, 32.71], [-7.87, 8.81, 32.04], [-4.45, 6.59, 31.33], [1.63, 5.38, 43.29], [-4.43, 3.15, 42.08], [-1.49, 1.45, 41.45], [-0.47, 6.69, 40.98], [2.33, 5.09, 40.07], [-3.53, 2.62, 39.06], [-0.71, 1.03, 38.24], [0.34, 6.23, 37.75], [-7.45, 10.35, 36.94], [-2.71, 2.18, 35.88], [0.14, 0.59, 35.1], [1.2, 5.8, 34.58], [-4.02, 2.62, 33.73], [-1.8, 1.8, 32.74], [-1.83, 7.04, 31.75], [2.02, 5.48, 31.29], [-6.33, 3.95, 43.29], [-8.85, 7.44, 42.08], [-5.92, 5.75, 41.45], [-8.44, 5.26, 40.98], [-5.64, 3.66, 40.07], [-7.95, 6.91, 39.06], [-5.14, 5.32, 38.24], [-7.63, 4.8, 37.75], [-4.8, 3.19, 36.94], [-7.14, 6.45, 35.88], [-4.32, 4.81, 35.07], [-6.83, 4.29, 34.6], [-8.4, 7.04, 33.74], [-6.35, 5.96, 32.8], [-9.47, 5.86, 31.73], [-5.99, 3.76, 31.69]], "largest_force_eV_per_A": 0.066}, "notes_on_the_results": {"warnings": ["r²SCAN all but closes InN's gap, so its edges are less sure.", "The Fermi level has reached r²SCAN's own conduction band, whose carriers hold it back, so the barriers are less sure. The edges are read just behind the relaxed atoms.", "A negative barrier's size isn't reliable, since the edges were corrected after the charge had settled, and the k-mesh misses the band's extremum. It means that there is little or no barrier, and that the other is about the gap."]}, "run_times": ["structure search with the learned potential PET-MAD and D3 (192 atoms): 385 s on 16 vCPUs (AMD EPYC).", "r²SCAN+rVV10 potentials and edges of a bulk crystal in our DFT code (4 atoms): 4 s on 16 vCPUs (AMD EPYC).", "HSE06 band edges of a bulk crystal in our DFT code (4 atoms): 6 s on 16 vCPUs (AMD EPYC).", "r²SCAN+rVV10 relaxation of a slab in our DFT code, 5 runs (64 to 192 atoms): 63 to 927 s each on 16 vCPUs (Intel Xeon).", "r²SCAN+rVV10 single point of a slab in our DFT code, 2 runs (192 atoms): 263 to 279 s each on 60 vCPUs (AMD EPYC).", "r²SCAN+rVV10 single point of a slab in our DFT code, 3 runs (64 to 128 atoms): 60 to 232 s each on 16 vCPUs (AMD EPYC, Intel Xeon)."]}